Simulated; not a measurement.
{"material": "amorphous Ge₂₆S₃₇Se₃₇", "family": "chalcogenide glasses", "design": {"Ge": 26, "As": 0, "Sb": 0, "Si": 0, "Ga": 0, "chalcogens": {"Se": 50, "S": 50}}, "nominal_atomic_percent": {"Ge": 26, "S": 37.0, "Se": 37.0}, "method": "One small cell of this glass, which a learned potential quenched from the melt. r²SCAN-D3 in the DFT code relaxed the atoms without spin, in a cell whose volume the potential had set, and HSE06 was run on the result. A gap lies between a cell's highest filled and lowest empty levels at Γ. The gap without tail states leaves about four orbitals per hundred atoms out of each band. The formation energy is from the elements' crystals, with no correction. The quench is many orders of magnitude faster than any real melt's, and the glass has no hydrogen or pores, so a deposited film may be denser or lighter. This composition may crystallise or unmix when it is really melted. In tests r²SCAN-D3 lowered the potential's resting cells by 20 to 75 meV/atom, so the potential's structures are approximate.", "check_against_measurements": "None of these values has been checked against measurements.", "atoms_in_the_cell": {"Ge": 21, "S": 30, "Se": 30}, "shows_crystalline_order": false, "formation_energy_ev_per_atom": -0.175, "r2scan_gap_ev": 1.151, "r2scan_gap_without_tail_states_ev": 1.85, "hse06_gap_ev": 1.641, "hse06_gap_without_tail_states_ev": 2.498, "relaxation": {"converged": true, "steps": 12, "energy_change_ev": -1.724, "largest_force_left_ev_per_angstrom": 0.048}, "structure_from_the_learned_potential": {"cubic_cell_side_angstrom": 13.736, "positions_angstrom": {"Ge": [[1.224, 4.914, 5.7], [12.582, 0.23, 12.446], [6.706, 8.058, 6.974], [10.909, 6.884, 2.417], [8.657, 0.842, 6.983], [13.302, 6.405, 3.992], [11.096, 0.15, 9.288], [5.528, 3.063, 12.222], [12.953, 0.682, 2.14], [9.654, 1.148, 4.068], [9.52, 8.857, 11.927], [0.759, 0.271, 9.286], [6.26, 0.244, 10.176], [11.814, 7.208, 12.766], [8.381, 2.186, 10.351], [5.421, 3.53, 2.235], [6.662, 10.541, 10.683], [2.616, 1.531, 2.246], [2.981, 4.783, 0.151], [9.438, 8.621, 5.063], [1.652, 3.148, 7.987]], "S": [[7.482, 3.905, 11.437], [9.09, 8.067, 2.901], [2.393, 11.223, 8.229], [5.021, 8.766, 8.289], [4.547, 1.323, 11.134], [4.808, 12.022, 4.598], [0.834, 10.784, 7.009], [5.873, 11.174, 12.698], [4.168, 4.842, 11.992], [10.522, 7.122, 10.924], [8.903, 10.48, 10.52], [12.793, 8.083, 2.642], [13.709, 3.253, 6.489], [1.153, 6.192, 0.38], [9.388, 12.895, 8.234], [0.244, 6.639, 12.327], [3.329, 10.73, 4.146], [1.259, 5.055, 3.475], [11.251, 9.324, 13.292], [0.821, 1.284, 3.559], [5.775, 8.506, 10.168], [10.848, 5.79, 0.472], [0.189, 6.864, 6.076], [4.014, 2.523, 3.656], [2.474, 1.093, 8.127], [12.802, 0.112, 7.845], [5.779, 12.022, 9.243], [5.901, 2.182, 0.517], [8.029, 0.327, 11.523], [10.885, 1.426, 13.323]], "Se": [[8.445, 7.203, 8.319], [8.9, 2.575, 2.316], [11.558, 12.371, 11.069], [2.034, 2.617, 0.236], [11.249, 13.26, 3.339], [7.651, 8.136, 13.187], [7.407, 3.965, 3.513], [6.92, 1.918, 8.347], [5.989, 6.365, 5.45], [13.387, 9.305, 8.185], [0.11, 12.985, 0.454], [4.487, 5.634, 1.76], [3.917, 7.446, 5.222], [11.229, 10.065, 7.726], [1.563, 11.93, 10.14], [7.523, 9.866, 5.694], [1.079, 4.118, 9.994], [9.739, 6.654, 6.403], [5.372, 13.003, 2.665], [10.617, 2.461, 9.751], [3.347, 13.134, 1.462], [7.321, 10.281, 0.358], [12.104, 2.6, 1.001], [3.208, 4.564, 6.874], [11.295, 5.156, 4.013], [7.759, 13.731, 4.968], [10.298, 2.295, 6.053], [11.264, 10.117, 5.369], [0.279, 1.707, 11.134], [4.308, 8.878, 3.393]]}}, "structure_relaxed_by_dft": {"cubic_cell_side_angstrom": 13.736, "positions_angstrom": {"Ge": [[1.429, 4.854, 5.476], [12.565, 0.468, 12.479], [6.722, 8.171, 6.831], [10.96, 6.988, 2.378], [8.659, 0.789, 6.964], [13.496, 6.486, 3.854], [11.102, 0.175, 9.34], [5.508, 3.022, 12.205], [12.906, 0.709, 2.262], [9.632, 1.373, 4.114], [9.527, 8.634, 11.781], [0.805, 0.557, 9.548], [6.232, 0.171, 10.195], [11.845, 7.145, 12.755], [8.37, 2.23, 10.367], [5.423, 3.415, 2.154], [6.672, 10.446, 10.629], [2.578, 1.366, 2.167], [2.91, 4.713, 0.037], [9.688, 8.514, 5.188], [1.664, 3.379, 7.987]], "S": [[7.368, 3.956, 11.297], [9.249, 8.262, 2.961], [2.37, 10.956, 9.376], [4.98, 8.939, 8.064], [4.554, 1.296, 11.073], [4.666, 11.861, 4.405], [1.122, 10.344, 7.943], [5.892, 11.001, 12.644], [4.093, 4.695, 11.855], [10.68, 6.941, 10.83], [8.903, 10.328, 10.448], [12.928, 8.092, 2.419], [0.093, 3.331, 6.342], [1.493, 6.524, 0.142], [9.517, 12.864, 8.14], [0.285, 6.723, 12.21], [2.942, 10.869, 4.222], [1.246, 4.946, 3.238], [11.198, 9.269, 13.159], [0.877, 1.134, 3.614], [5.662, 8.53, 9.96], [10.775, 5.833, 0.48], [0.583, 6.945, 5.842], [4.104, 2.236, 3.516], [2.425, 1.26, 8.237], [12.895, 0.2, 8.056], [5.803, 11.987, 9.212], [6.007, 2.105, 0.444], [8.027, 0.321, 11.474], [10.897, 1.58, 13.524]], "Se": [[8.175, 6.975, 8.234], [9.078, 2.999, 2.455], [11.294, 12.589, 11.268], [2.077, 2.499, 0.132], [11.146, 13.392, 3.479], [7.631, 7.878, 13.019], [7.27, 4.021, 3.543], [6.887, 1.784, 8.381], [5.974, 6.855, 5.0], [13.289, 8.905, 8.716], [13.637, 12.982, 0.535], [4.506, 5.514, 1.611], [3.704, 7.448, 5.146], [11.485, 10.018, 7.804], [1.446, 12.403, 10.824], [7.992, 9.977, 5.935], [1.017, 4.537, 9.799], [9.524, 6.402, 6.345], [5.265, 12.588, 2.313], [10.578, 2.523, 9.754], [3.236, 12.943, 1.299], [7.366, 9.991, 0.24], [12.134, 2.708, 1.237], [3.396, 4.432, 6.651], [11.385, 5.395, 4.062], [7.763, 0.083, 4.914], [10.139, 2.443, 6.22], [11.723, 9.704, 5.47], [0.045, 2.132, 11.168], [3.268, 8.851, 3.331]]}}, "run_times": ["a learned potential's quench at 0.5 K/ps in LAMMPS, 4 melts to a run, 4 runs (400 atoms): 4,132 to 4,246 s each on 4 vCPUs (Intel Xeon).", "a learned potential's quench of 6 small cells in LAMMPS (81 atoms): 238 s on 4 vCPUs (AMD EPYC).", "r²SCAN-D3 relaxation, 6 runs (81 atoms): 104 to 947 s each on 16 vCPUs (AMD EPYC, Intel Xeon).", "r²SCAN-D3 single point, 6 runs (81 atoms): 8 to 13 s each on 16 vCPUs (AMD EPYC, Intel Xeon).", "HSE06 single point, 6 runs (81 atoms): 24 to 53 s each on 16 vCPUs (AMD EPYC, Intel Xeon)."]}